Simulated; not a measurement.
{"title": "Br dissolved in TiAl, between its sites and at its vacancies", "series": ["Br in intermetallic compounds, at vacancies", "Br in intermetallic compounds, between the sites", "Light impurities in TiAl, at Al vacancies", "Light impurities in TiAl, at Ti vacancies", "Light impurities in TiAl, between the sites"], "method": "Plane-wave PAW DFT in VASP 6.6.1, in a neutral periodic cell of the ideal crystal, of fixed size, with no spin–orbit coupling. The supercells have no spin, though PBEsol tested the guest's main structures for a moment. The learned potentials PET-MAD-S 1.6 and PET-OMat-S 1.0 proposed structures and shaped the optimiser's steps, and give none of the values. r²SCAN relaxed them with quicker settings: a coarse 2×2×2 k-mesh, a smearing of 0.2 eV, a cutoff of 400 eV, and softer PAW datasets, some with fewer semicore shells. Those also gave the guest's force constants, by central differences with the host held still. Its final energies are single points at 500 eV, with the recommended or harder datasets, on a 5×5×4 mesh in the coarse mesh's density (Harris's energy), extrapolated from a smearing of 0.1 eV to none. For those each structure was given any symmetry that it had within 0.1 Å, and stretched to those datasets' lattice, which was relaxed at 800 eV. r²SCAN+rVV10, PBEsol and RPBE gave single points at those structures on the coarse mesh, stretched to each one's own lattice (for r²SCAN+rVV10 only to first order, by the pressure), and take r²SCAN's correction for the mesh and its force constants. Each relaxed its own gases and elements.", "search": "Each potential relaxed the guest from starts all over the crystal and within 2.8 Å of each vacancy, and shook the lowest forms. Forms with a neighbour of another element in the vacancy, and the guest at that neighbour's site, were also sought. r²SCAN screened the unlike low ones by single points, and relaxed the likeliest. A lower form can be missed, and the guest meets no other defect or guest. Twenty random cases were searched again, harder and from another seed but with the same potentials. They gave no lower interstitial, and one trap that was 0.04 eV lower. ", "definitions": "A solution energy is that of putting one guest atom in the crystal, in the lowest form found, and is positive where that costs energy. It's static unless it has the zero-point energies, of the guest and the gas alone. At a vacancy the guest may take the empty site or lie beside it, and the removed atom joins its own pure element (face-centred cubic Al; hexagonal close-packed Ti), so those energies are lower in a crystal that is poor in that element, and the sites are not for one equilibrium. A binding energy is that gained when an interstitial guest meets a vacancy that is already there. A solubility is the guests per host atom in equilibrium with 1 bar of each named gas, for an ideal gas and guests that don't meet. Above about −2 it only says how far the guest's activity must fall for the solution to be dilute, and any compound that the guest forms with the host would cap it. Values at a temperature count the guest's own harmonic vibrations and its equivalent places, but not the host's vibrations, expansion, melting or changes of phase, which can be worth a decade or two. A relaxation volume is the defect's swelling of the crystal at a fixed shape: the rise in the cell's pressure times its volume, over the bulk modulus for an even scaling of the perfect crystal. A free crystal's can differ much where the crystal is anisotropic or its atoms shift under pressure, and a small one even in sign. The strain energy is roughly what the even swelling would release, and hasn't been taken off.", "known_errors": "We found no sound measurement for this sort of guest and host, so these values are unchecked. In tests, a still finer mesh moved solution and binding energies by up to 0.07 eV (6%) in eight cases, harder datasets at 600 eV by up to 0.04 eV (1%) in six, and a self-consistent density moved five solution energies by up to 0.03 eV (1%). Seventeen metals' vacancies were within 3% of a second program's. The fine mesh's own correction can be 0.6 eV (20 to 60%), so the other methods, which borrow it, aren't wholly independent. The cell's size wasn't tested. Relaxation volumes come from the coarse mesh, and were up to 12% off for five interstitials, and probably about 20% for copper's vacancy, though one doubtful test gave 50%.", "doubts": ["In tests with spin in another program, r²SCAN gave this crystal moments, alone or around a vacancy, which are probably an error of that functional. These runs leave them out."], "host": {"name": "TiAl", "structure": "CuAu type", "space_group": "P4/mmm (123)", "r²SCAN lattice constants, Å": [2.812, 2.812, 4.065], "r²SCAN bulk modulus, under a uniform stretch with no relaxation, GPa": 121, "supercell": "96 sites, about 11 Å or more from their images", "formation energy, eV per atom": {"r²SCAN": -0.45, "r²SCAN+rVV10": -0.45, "PBEsol": -0.41, "RPBE": -0.4}, "r²SCAN mean Bader charges, e": {"Ti": 0.76, "Al": -0.76}}, "forms": {"as an interstitial": {"solution energy, eV": {"from Br₂ gas": {"static": {"r²SCAN": 3.93, "r²SCAN+rVV10": 3.76, "PBEsol": 3.22, "RPBE": 3.96}, "with zero-point energies": {"r²SCAN": 3.97, "r²SCAN+rVV10": 3.8, "PBEsol": 3.26, "RPBE": 3.99}}, "from HBr, leaving H₂": {"static": {"r²SCAN": 4.47, "r²SCAN+rVV10": 4.3, "PBEsol": 3.75, "RPBE": 4.43}, "with zero-point energies": {"r²SCAN": 4.49, "r²SCAN+rVV10": 4.31, "PBEsol": 3.77, "RPBE": 4.45}}}, "agreement": "r²SCAN, r²SCAN+rVV10, PBEsol and RPBE put the static solution energy from Br₂ gas from 3.22 to 3.96 eV, a spread of 19% of r²SCAN's value.", "log₁₀ of the solubility in this form": {"under Br₂": {"100 °C": {"r²SCAN": -58.7, "r²SCAN+rVV10": -56.4, "PBEsol": -49.1, "RPBE": -59.0}, "400 °C": {"r²SCAN": -34.8, "r²SCAN+rVV10": -33.5, "PBEsol": -29.5, "RPBE": -35.0}, "800 °C": {"r²SCAN": -23.7, "r²SCAN+rVV10": -22.9, "PBEsol": -20.3, "RPBE": -23.8}}, "under HBr and H₂": {"100 °C": {"r²SCAN": -66.4, "r²SCAN+rVV10": -64.0, "PBEsol": -56.6, "RPBE": -65.9}, "400 °C": {"r²SCAN": -39.3, "r²SCAN+rVV10": -38.0, "PBEsol": -33.9, "RPBE": -39.0}, "800 °C": {"r²SCAN": -26.6, "r²SCAN+rVV10": -25.8, "PBEsol": -23.2, "RPBE": -26.4}}}, "r²SCAN's lowest form": {"form": "The guest lies 1.21 Å from the nearest site, which is one of Al. Site with no atom of its own within 0.7 Å: Al (1.2 Å from the guest). An atom of Al (2.3 Å from the guest) lies off the sites, or shares one.", "guest's nearest atoms' distances, Å": {"Al": [2.26, 2.93], "Ti": [2.41, 2.41, 2.41, 2.41]}, "guest's Bader charge, e": -1.32, "guest's Bader volume, Å³": 20.3, "quanta of the guest's vibrations, meV": [29, 29, 34], "relaxation volume, Å³": 29.9, "strain energy of the fixed cell, eV": 0.22, "atoms around the guest (x y z from it, Å)": "Al 0.00 0.00 -2.26; Ti -1.55 1.55 1.02; Ti -1.55 -1.55 1.02; Ti 1.55 1.55 1.02; Ti 1.55 -1.55 1.02; Al 0.00 0.00 2.93; Al -2.83 0.00 -1.30; Al 2.83 0.00 -1.30; Al 0.00 2.83 -1.30; Al 0.00 -2.83 -1.30"}}, "at the Al vacancy": {"lone vacancy's formation energy, eV": {"r²SCAN": 3.06, "r²SCAN+rVV10": 3.13, "PBEsol": 2.88, "RPBE": 2.72}, "solution energy, with the making of the vacancy, eV": {"from Br₂ gas": {"static": {"r²SCAN": 2.3, "r²SCAN+rVV10": 2.1, "PBEsol": 1.76, "RPBE": 2.44}, "with zero-point energies": {"r²SCAN": 2.31, "r²SCAN+rVV10": 2.11, "PBEsol": 1.77, "RPBE": 2.45}}, "from HBr, leaving H₂": {"static": {"r²SCAN": 2.84, "r²SCAN+rVV10": 2.63, "PBEsol": 2.29, "RPBE": 2.92}, "with zero-point energies": {"r²SCAN": 2.83, "r²SCAN+rVV10": 2.62, "PBEsol": 2.28, "RPBE": 2.91}}}, "binding energy, eV": {"static": {"r²SCAN": 4.7, "r²SCAN+rVV10": 4.8, "PBEsol": 4.34, "RPBE": 4.23}, "with zero-point energies": {"r²SCAN": 4.72, "r²SCAN+rVV10": 4.82, "PBEsol": 4.37, "RPBE": 4.26}}, "agreement": "r²SCAN, r²SCAN+rVV10, PBEsol and RPBE put the static binding energy from 4.23 to 4.80 eV, a spread of 12% of r²SCAN's value.", "log₁₀ of the vacancies per host atom that would trap half of the guests": {"100 °C": {"r²SCAN": -65.0, "r²SCAN+rVV10": -66.4, "PBEsol": -60.2, "RPBE": -58.8}, "400 °C": {"r²SCAN": -36.7, "r²SCAN+rVV10": -37.5, "PBEsol": -34.1, "RPBE": -33.3}, "800 °C": {"r²SCAN": -23.6, "r²SCAN+rVV10": -24.1, "PBEsol": -22.0, "RPBE": -21.5}}, "in r²SCAN": {"form": "The guest is on a site of Al, 0.25 Å from its centre.", "guest's nearest atoms' distances, Å": {"Ti": [2.72, 2.72, 2.72, 2.72, 3.06, 3.06, 3.06, 3.06], "Al": [2.97, 2.97, 2.97, 2.97]}, "guest's Bader charge, e": -1.04, "guest's Bader volume, Å³": 22.6, "quanta of the guest's vibrations, meV": [9, 13, 13], "relaxation volume, Å³": 5.3, "strain energy of the fixed cell, eV": 0.01, "atoms around the guest (x y z from it, Å)": "Ti 1.43 1.43 1.82; Ti 1.43 -1.43 1.82; Ti -1.43 1.43 1.82; Ti -1.43 -1.43 1.82; Al 0.00 2.96 -0.25; Al 0.00 -2.96 -0.25; Al -2.96 0.00 -0.25; Al 2.96 0.00 -0.25; Ti 1.42 -1.42 -2.31; Ti 1.42 1.42 -2.31; Ti -1.42 -1.42 -2.31; Ti -1.42 1.42 -2.31"}}, "at the Ti vacancy": {"lone vacancy's formation energy, eV": {"r²SCAN": 2.07, "r²SCAN+rVV10": 2.14, "PBEsol": 1.97, "RPBE": 1.8}, "solution energy, with the making of the vacancy, eV": {"from Br₂ gas": {"static": {"r²SCAN": 2.32, "r²SCAN+rVV10": 2.11, "PBEsol": 1.67, "RPBE": 2.38}, "with zero-point energies": {"r²SCAN": 2.33, "r²SCAN+rVV10": 2.13, "PBEsol": 1.68, "RPBE": 2.39}}, "from HBr, leaving H₂": {"static": {"r²SCAN": 2.86, "r²SCAN+rVV10": 2.65, "PBEsol": 2.2, "RPBE": 2.86}, "with zero-point energies": {"r²SCAN": 2.85, "r²SCAN+rVV10": 2.64, "PBEsol": 2.19, "RPBE": 2.86}}}, "binding energy, eV": {"static": {"r²SCAN": 3.69, "r²SCAN+rVV10": 3.79, "PBEsol": 3.52, "RPBE": 3.38}, "with zero-point energies": {"r²SCAN": 3.71, "r²SCAN+rVV10": 3.81, "PBEsol": 3.54, "RPBE": 3.4}}, "agreement": "r²SCAN, r²SCAN+rVV10, PBEsol and RPBE put the static binding energy from 3.38 to 3.79 eV, a spread of 11% of r²SCAN's value.", "log₁₀ of the vacancies per host atom that would trap half of the guests": {"100 °C": {"r²SCAN": -50.7, "r²SCAN+rVV10": -52.1, "PBEsol": -48.5, "RPBE": -46.6}, "400 °C": {"r²SCAN": -28.5, "r²SCAN+rVV10": -29.3, "PBEsol": -27.3, "RPBE": -26.2}, "800 °C": {"r²SCAN": -18.2, "r²SCAN+rVV10": -18.7, "PBEsol": -17.4, "RPBE": -16.8}}, "in r²SCAN": {"form": "The guest is on a site of Ti, 0.0 Å from its centre.", "guest's nearest atoms' distances, Å": {"Ti": [2.65, 2.65, 2.65, 2.65], "Al": [2.97, 2.97, 2.97, 2.97, 2.97, 2.97, 2.97, 2.97]}, "guest's Bader charge, e": -1.02, "guest's Bader volume, Å³": 21.2, "quanta of the guest's vibrations, meV": [14, 16, 16], "relaxation volume, Å³": 5.5, "strain energy of the fixed cell, eV": 0.01, "atoms around the guest (x y z from it, Å)": "Ti 0.00 2.65 0.00; Ti 0.00 -2.65 0.00; Ti -2.65 0.00 0.00; Ti 2.65 0.00 0.00; Al -1.46 1.46 2.14; Al -1.46 -1.46 2.14; Al 1.46 1.46 2.14; Al 1.46 -1.46 2.14; Al -1.46 1.46 -2.14; Al -1.46 -1.46 -2.14; Al 1.46 1.46 -2.14; Al 1.46 -1.46 -2.14"}}}, "run_times": ["a perfect crystal, relaxed in r²SCAN in VASP, 4 runs (1 to 2 atoms): 39 to 251 s each on 32 vCPUs (AMD EPYC).", "a perfect crystal, relaxed in PBEsol in VASP, 3 runs (1 to 2 atoms): 27 to 151 s each on 32 vCPUs (AMD EPYC, Intel Xeon).", "a perfect crystal, relaxed in RPBE in VASP, 3 runs (1 to 2 atoms): 27 to 138 s each on 32 vCPUs (AMD EPYC).", "a perfect crystal, relaxed in r²SCAN+rVV10 in VASP, 3 runs (1 to 2 atoms): 52 to 262 s each on 32 vCPUs (AMD EPYC).", "a reference gas, relaxed in r²SCAN in VASP, with its vibrations, 3 runs (2 atoms): 171 to 225 s each on 16 vCPUs (AMD EPYC).", "a reference gas, relaxed in PBEsol in VASP, with its vibrations, 3 runs (2 atoms): 78 to 195 s each on 16 vCPUs (AMD EPYC).", "a reference gas, relaxed in RPBE in VASP, with its vibrations, 3 runs (2 atoms): 80 to 177 s each on 16 vCPUs (AMD EPYC).", "a reference gas, relaxed in r²SCAN+rVV10 in VASP, with its vibrations, 3 runs (2 atoms): 389 to 766 s each on 16 vCPUs (AMD EPYC).", "single points in r²SCAN and r²SCAN+rVV10 in VASP, with Bader charges by critic2, and r²SCAN's levels on the fine mesh, 9 runs (95 to 97 atoms): 2,353 to 6,776 s each on 32 vCPUs (AMD EPYC, Intel Xeon).", "a PBEsol single point in VASP, on the coarse mesh, 9 runs (95 to 97 atoms): 387 to 837 s each on 16 vCPUs (AMD EPYC, Intel Xeon).", "a RPBE single point in VASP, on the coarse mesh, 9 runs (95 to 97 atoms): 478 to 668 s each on 16 vCPUs (AMD EPYC).", "a search for forms and paths with the learned potential PET-MAD-S 1.6, which only proposes structures (97 atoms): 804 s on 8 vCPUs (AMD EPYC).", "a search for forms and paths with the learned potential PET-OMat-S 1.0, which only proposes structures (97 atoms): 685 s on 8 vCPUs (Intel Xeon).", "the choice of the next runs, with any further paths from the learned potential PET-MAD-S 1.6, 7 runs: 2 to 3 s each on 4 vCPUs (AMD EPYC, Intel Xeon).", "a r²SCAN single point in VASP, to screen a proposed structure, 33 runs (95 to 97 atoms): 498 to 2,879 s each on 16 vCPUs (AMD EPYC, Intel Xeon).", "a r²SCAN relaxation in VASP, with the guest's force constants, 5 runs (96 to 97 atoms): 1,630 to 2,575 s each on 32 vCPUs (AMD EPYC, Intel Xeon).", "a r²SCAN search for a saddle in VASP, with the guest's force constants and a descent to its ends, 5 runs (97 atoms): 997 to 9,216 s each on 32 vCPUs (AMD EPYC, Intel Xeon).", "PBEsol single points in VASP, with and without spin, 4 runs (96 to 97 atoms): 1,293 to 1,798 s each on 16 vCPUs (AMD EPYC, Intel Xeon).", "a search for single sites' forms with the learned potential PET-MAD-S 1.6, which only proposes structures, 2 runs (95 atoms): 274 to 275 s each on 4 vCPUs (AMD EPYC).", "a search for single sites' forms with the learned potential PET-OMat-S 1.0, which only proposes structures, 2 runs (95 atoms): 157 to 168 s each on 4 vCPUs (AMD EPYC).", "a r²SCAN relaxation in VASP, 3 runs (95 atoms): 1,170 to 1,237 s each on 32 vCPUs (AMD EPYC, Intel Xeon).", "a search for the guest's forms at a vacancy with the learned potential PET-MAD-S 1.6, which only proposes structures, 4 runs (96 atoms): 97 to 187 s each on 8 vCPUs (AMD EPYC, Intel Xeon).", "a search for the guest's forms at a vacancy with the learned potential PET-OMat-S 1.0, which only proposes structures, 2 runs (96 atoms): 89 to 108 s each on 8 vCPUs (AMD EPYC)."]}